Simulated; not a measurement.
{"material": "Ia-3 Gd₂O₃(110) on Fm-3m Xe(110)", "family": "junctions of semiconductors and insulators", "design": {"substrate": "Xe", "film": "Gd2O3", "fit": 1}, "method": "One abrupt interface between two stoichiometric slabs in vacuum, at 0 K, with the film strained to the substrate. Indices are on the axes of each space group's standard setting. Each crystal was relaxed beforehand in r²SCAN+rVV10 in VASP. The learned potential PET-MAD ranked its faces and endings, and with D3 chose the arrangement, and but for magnetic metals and some other magnets set the film's thinning and inner displacements and each slab's far face, which DFT holds as they are. r²SCAN+rVV10 in our DFT code (PAW, 480 eV, dipole correction) relaxed up to 6 Å on each side of the interface, and the same atoms of each slab alone, for up to three pairs of endings. The values are those of the pair with the highest work of separation less the cost of its two cuts, which is the potential's less what the bare slabs gain in DFT. Band edges are those of the unstrained bulk crystals in HSE06, plus any spin–orbit shift from r²SCAN in VASP, lined up by the atoms' potentials in each slab's middle, and followed to the interface along any field there.", "check_against_measurements": {"summary": "The valence offsets were compared with published measurements on 103 pairs, whatever face was measured, and the conduction offsets on 40, many of them derived from measured gaps. They were 0.91 and 0.93 eV off (root mean square). Half of the valence offsets were within 0.38 eV, but 19 missed by over 1 eV, and the worst by 3.9 eV. Sorted afterwards, those with a face that is said to be made neutral by a partly filled plane, or with a warning of a field, did no better than predicting no change, and those with a gap of over 6 eV were about 1.2 eV off. The work and the dipole are unchecked. About a fifth of the library was added after this comparison: most of its magnets, ordered alloys and semimetals, every crystal of over 24 atoms, and those with Pr, Nd or a noble gas.", "properties": {"valence offset": {"bar": "missed, with a mean error in a change of 0.92 eV, against a bar of 0.35 and 1.76 for predicting no change", "least_change_taken_as_resolved": "0.95 eV"}, "conduction offset": {"bar": "missed, with a mean error in a change of 0.70 eV, against a bar of 0.35 and 1.42 for predicting no change", "least_change_taken_as_resolved": "0.95 eV"}}}, "known_limit": "Where our DFT code holds a lanthanide's 4f shell in the core, it uses pslibrary's PAW files with an added f projector. That projector was set by agreement with VASP, so a repeat in VASP isn't wholly independent. Our DFT code often warns that a k-mesh, which is shifted off Γ, lacks the crystal's symmetry. For 107 bulk crystals with that warning, the HSE06 gaps were within 0.1 eV of VASP's. Its effect on the slabs is untested.", "warnings": ["The 4f electrons of Gd are held in the core, as for a trivalent atom, by pslibrary's PAW files with an added f projector that was set by agreement with VASP.", "Only those faces of Gd₂O₃ that have small cells were tried, so it may have one of lower energy.", "Nothing tests how far the two crystals would react in time, or whether this interface could be grown. Other faces, endings or oxygen contents can give very different values."], "substrate": {"formula": "Xe", "space_group": "Fm-3m", "lattice_lengths_A": [6.121, 6.121, 6.121], "face": "(110)", "cells_in_the_ending": 1, "outer_planes_before_relaxing": "Xe, Xe at 2.2 Å", "hse06_gap_eV": 6.97, "r2scan_rvv10_gap_without_spin_orbit_coupling_eV": 6.83, "spin_orbit_coupling_included": true, "bare_ionisation_energy_eV": 7.96, "bare_electron_affinity_eV": 0.99}, "film": {"formula": "Gd2O3", "space_group": "Ia-3", "lattice_lengths_A": [10.717, 10.717, 10.717], "face": "(110)", "cells_in_the_ending": 1, "outer_planes_before_relaxing": "Gd₃O₃, GdO₃ at 0.4 Å, GdO₃ at 1.9 Å, Gd₃O₂ at 2.2 Å", "on_the_relaxed_bare_face": "each element's outermost atom lies at a depth of 0.0 Å for O and 0.0 Å for Gd", "note": "The lattice lengths are the unstrained crystal's, and the bare levels the strained film's.", "hse06_gap_eV": 5.39, "r2scan_rvv10_gap_without_spin_orbit_coupling_eV": 4.34, "spin_orbit_coupling_included": true, "bare_ionisation_energy_eV": 5.67, "bare_electron_affinity_eV": 0.28}, "fit": "2 cells of Gd₂O₃(110) on 6 of Xe(110), with [001] along [1-1-1], in 159.0 Å² and 254 atoms; the film is strained by −1.1% and −1.1% in the plane and +0.9% along its normal", "values": {"valence_offset_eV": 2.43, "conduction_offset_eV": 0.85, "work_of_separation_J_per_m2": 0.19, "shortest_distance_across_A": 3.36, "interface_dipole_eV": 0.14, "alignment": "staggered (type II), with the lower conduction edge in Xe and the higher valence edge in Gd₂O₃"}, "standard_errors": {"valence_offset_eV": 0.09, "conduction_offset_eV": 0.09, "interface_dipole_eV": 0.02, "shortest_distance_across_A": 0.01}, "definitions": {"valence_offset_eV": "The film's valence edge less the substrate's.", "conduction_offset_eV": "The film's conduction edge less the substrate's.", "work_of_separation_J_per_m2": "The energy to part the interface into two relaxed slabs, with the film still strained.", "shortest_distance_across_A": "The shortest distance between an atom of the substrate and one of the film.", "interface_dipole_eV": "How far joining raises the film's levels against the substrate's, from where a common vacuum level puts them.", "standard_errors": "Rough allowances for tied endings, a field in a slab, charge in r²SCAN's bands or a semimetal's gap on the k-mesh. They aren't statistical, and leave out the method's own error."}, "search": ["the learned potential PET-MAD, with D3's dispersion, relaxed 32 placings of 2 pairs of endings, and has a work of separation of 0.12 J/m² for this one", "Gd₂O₃ ends, before relaxing and in one cell of its face, in Gd₃O₃, GdO₃ at 0.4 Å, GdO₃ at 1.9 Å, Gd₃O₂ at 2.2 Å", "the potential has no spin, and was given Y in place of Gd"], "other_endings": ["in the same DFT with Gd₂O₃ ending in GdO₃, Gd₃O₂ at 0.4 Å, O at 0.6 Å, Gd₃O₃ at 2.1 Å, which ranks 0.01 J/m² behind: valence offset +2.25 eV, conduction offset +0.67 eV, dipole +0.18 eV and work of separation 0.18 J/m², with a bare ionisation energy of 5.89 eV for Gd₂O₃ and Gd–Xe nearest across (its joined cell's furthest atom, of Xe, moved 0.84 Å)", "another pair of endings ties with the first, in this ranking or in the potential's alone, so its values could have come first"], "bonding": "shortest distance across 3.36 Å (O–Xe, the film's atom first); contacts within 1.17 times their covalent radii and 0.7 Å of both atoms' shortest: Gd–Xe 5.0 per nm² at 3.45–3.93 Å", "structure": {"cell_A": [[8.656, 6.121, 0.0], [-8.656, 12.242, 0.0], [0.0, 0.0, 51.2]], "symbols": "Xe Xe Xe Xe Xe Xe Xe Xe Xe Xe Xe Xe Xe Xe Xe Xe Xe Xe Xe Xe Xe Xe Xe Xe Xe Xe Xe Xe Xe Xe Xe Xe Xe Xe Xe Xe Xe Xe Xe Xe Xe Xe Xe Xe Xe Xe Xe Xe Xe Xe Xe Xe Xe Xe O Gd O O Gd Gd O O Gd O Gd O O O Gd Gd O O O Gd O Gd O O Gd Gd O O Gd O Gd O O O Gd Gd O O O Gd O Gd O O Gd Gd O O Gd O Gd O O O Gd Gd O O O Gd O Gd O O Gd Gd O O Gd O Gd O O O Gd Gd O O O Gd O Gd O O Gd Gd O O Gd O Gd O O O Gd Gd O O O Gd O Gd O O Gd Gd O O Gd O Gd O O O Gd Gd O O O Gd O Gd O O Gd Gd O O Gd O Gd O O O Gd Gd O O O Gd O Gd O O Gd Gd O O Gd O Gd O O O Gd Gd O O O Gd O Gd O O Gd Gd O O Gd O Gd O O O Gd Gd O O O Gd O Gd O O Gd Gd O O Gd O Gd O O O Gd Gd O O O Gd", "substrate_atoms": 54, "positions_from_the_learned_potential_A": [[4.31, 12.24, 6.77], [-2.19, 9.18, 9.03], [4.3, 12.24, 11.24], [-2.16, 9.18, 13.46], [-4.33, 6.12, 15.62], [-2.16, 9.18, 17.79], [4.27, 12.21, 19.94], [-2.23, 8.98, 22.25], [3.91, 12.34, 24.21], [-4.35, 12.24, 6.77], [-2.19, 15.3, 9.03], [-4.35, 12.24, 11.24], [-2.16, 15.3, 13.46], [-4.33, 12.24, 15.62], [-2.16, 15.3, 17.79], [-4.34, 12.29, 20.12], [-2.29, 15.38, 22.41], [-4.37, 11.89, 24.49], [8.64, 6.12, 6.77], [2.14, 3.06, 9.03], [8.63, 6.12, 11.24], [2.16, 3.06, 13.46], [0.0, 0.0, 15.62], [2.16, 3.06, 17.79], [-0.03, 0.08, 19.94], [2.22, 3.22, 22.47], [0.03, 0.11, 24.12], [-0.02, 6.12, 6.77], [2.14, 9.18, 9.03], [-0.03, 6.12, 11.24], [2.16, 9.18, 13.46], [0.0, 6.12, 15.62], [2.16, 9.18, 17.79], [0.02, 6.1, 19.98], [2.07, 9.11, 22.27], [-0.05, 5.96, 24.72], [-0.02, 12.24, 6.77], [2.14, 15.3, 9.03], [-0.03, 12.24, 11.24], [-6.49, 9.18, 13.46], [0.0, 12.24, 15.62], [-6.49, 9.18, 17.79], [-0.06, 12.2, 19.9], [2.0, 15.32, 22.04], [-0.21, 12.22, 24.07], [4.31, 6.12, 6.77], [6.47, 9.18, 9.03], [4.3, 6.12, 11.24], [-2.16, 3.06, 13.46], [4.33, 6.12, 15.62], [-2.16, 3.06, 17.79], [4.33, 6.16, 20.06], [-2.18, 3.26, 22.23], [4.59, 6.56, 24.57], [-2.59, 3.73, 44.43], [-0.68, 17.12, 44.24], [-0.43, 0.92, 44.36], [3.43, 3.37, 44.21], [6.04, 7.71, 44.06], [1.71, 4.62, 44.04], [-0.18, 5.77, 44.16], [-4.79, 11.25, 43.86], [4.06, 10.47, 43.89], [5.98, 5.38, 43.83], [-1.41, 4.47, 42.72], [2.75, 5.64, 42.49], [0.41, 17.38, 42.43], [0.74, 3.58, 42.44], [0.34, 1.35, 42.33], [-4.02, 7.43, 42.42], [-6.12, 13.22, 42.19], [6.84, 8.35, 42.14], [-3.46, 5.25, 42.19], [-6.0, 10.93, 42.09], [-2.66, 8.3, 40.78], [1.53, 4.8, 40.66], [-0.73, 5.39, 40.7], [4.16, 8.45, 40.51], [3.84, 10.71, 40.44], [-0.5, 16.83, 40.43], [3.51, 3.79, 40.38], [-0.25, 0.73, 40.2], [6.14, 7.44, 40.21], [-6.98, 10.02, 40.11], [-3.6, 7.44, 38.83], [-6.17, 13.1, 38.74], [0.88, 3.93, 38.73], [-3.53, 5.12, 38.66], [-1.3, 4.78, 38.58], [-5.63, 10.9, 38.58], [-1.72, 2.56, 38.5], [-1.38, 7.11, 38.43], [4.91, 6.59, 38.42], [0.45, 1.72, 38.34], [1.76, 6.84, 36.99], [-4.95, 13.96, 36.91], [-4.75, 7.11, 36.9], [8.04, 6.6, 36.76], [1.67, 4.58, 36.67], [6.0, 7.64, 36.67], [3.97, 8.69, 36.58], [-0.56, 5.11, 36.44], [-0.36, 7.44, 36.43], [1.59, 2.33, 36.35], [-5.76, 10.51, 35.0], [-1.56, 2.58, 34.92], [4.73, 11.24, 34.91], [5.07, 6.6, 34.84], [-4.01, 7.45, 34.76], [0.33, 1.33, 34.76], [-1.78, 7.11, 34.68], [2.47, 5.24, 34.61], [-7.79, 11.37, 34.59], [-1.71, 4.78, 34.51], [1.68, 2.19, 33.16], [5.86, 7.84, 33.09], [-5.07, 11.49, 33.08], [-0.18, 5.38, 32.93], [-0.49, 16.82, 32.84], [3.84, 10.7, 32.84], [7.86, 6.85, 32.76], [-4.57, 6.86, 32.61], [1.81, 4.39, 32.6], [-2.66, 3.92, 32.52], [0.75, 1.34, 31.22], [-1.86, 6.97, 31.16], [5.2, 6.95, 31.14], [-7.83, 11.23, 31.07], [-5.62, 10.9, 30.99], [-1.28, 4.76, 30.98], [2.62, 5.64, 30.91], [-5.69, 13.25, 30.81], [0.6, 3.54, 30.83], [-3.89, 7.85, 30.77], [-2.55, 3.73, 29.42], [-0.63, 16.99, 29.35], [-0.48, 0.96, 29.4], [3.7, 3.54, 29.18], [5.99, 7.62, 29.07], [1.64, 4.61, 29.01], [-0.37, 5.62, 29.04], [-4.87, 11.22, 28.88], [3.97, 10.52, 28.75], [5.91, 5.36, 28.74], [-1.46, 4.25, 27.55], [2.86, 5.67, 27.39], [0.44, 17.34, 27.47], [0.63, 3.43, 27.52], [0.28, 1.32, 27.37], [-4.03, 7.42, 27.39], [-6.18, 13.13, 27.27], [6.83, 8.22, 27.12], [-3.28, 5.42, 27.19], [-6.16, 10.92, 27.18], [-2.59, 12.91, 44.43], [-0.68, 7.94, 44.24], [-0.43, 10.1, 44.36], [3.43, 12.55, 44.21], [-2.62, 10.77, 44.06], [1.71, 13.8, 44.04], [-0.18, 14.96, 44.16], [3.87, 8.19, 43.86], [-4.6, 13.53, 43.89], [-2.68, 8.44, 43.83], [-1.41, 13.65, 42.72], [-5.91, 8.7, 42.49], [0.41, 8.2, 42.43], [0.74, 12.76, 42.44], [0.34, 10.53, 42.33], [4.64, 4.37, 42.42], [2.54, 10.16, 42.19], [-1.81, 11.41, 42.14], [-3.46, 14.43, 42.19], [2.66, 7.87, 42.09], [5.99, 5.24, 40.78], [1.53, 13.98, 40.66], [-0.73, 14.57, 40.7], [-4.49, 11.51, 40.51], [-4.81, 13.77, 40.44], [-0.5, 7.65, 40.43], [3.51, 12.97, 40.38], [-0.25, 9.91, 40.2], [-2.51, 10.5, 40.21], [1.67, 6.96, 40.11], [5.06, 4.38, 38.83], [2.49, 10.04, 38.74], [0.88, 13.11, 38.73], [-3.53, 14.3, 38.66], [-1.3, 13.96, 38.58], [3.02, 7.84, 38.58], [-1.72, 11.75, 38.5], [-1.38, 16.29, 38.43], [-3.74, 9.65, 38.42], [0.45, 10.9, 38.34], [-6.9, 9.9, 36.99], [3.71, 10.9, 36.91], [3.91, 4.05, 36.9], [-0.62, 9.66, 36.76], [1.67, 13.77, 36.67], [-2.65, 10.7, 36.67], [-4.68, 11.75, 36.58], [-0.56, 14.29, 36.44], [-0.36, 16.63, 36.43], [1.59, 11.51, 36.35], [2.9, 7.45, 35.0], [-1.56, 11.76, 34.92], [-3.93, 14.3, 34.91], [-3.58, 9.66, 34.84], [4.65, 4.39, 34.76], [0.33, 10.51, 34.76], [-1.78, 16.29, 34.68], [2.47, 14.42, 34.61], [0.86, 8.31, 34.59], [-1.71, 13.96, 34.51], [1.68, 11.37, 33.16], [-2.79, 10.9, 33.09], [3.59, 8.43, 33.08], [-0.18, 14.56, 32.93], [-0.49, 7.64, 32.84], [-4.82, 13.77, 32.84], [-0.8, 9.91, 32.76], [4.09, 3.8, 32.61], [1.81, 13.57, 32.6], [-2.66, 13.1, 32.52], [0.75, 10.52, 31.22], [-1.86, 16.15, 31.16], [-3.46, 10.01, 31.15], [0.82, 8.17, 31.07], [3.03, 7.84, 30.99], [-1.28, 13.95, 30.99], [-6.04, 8.7, 30.91], [2.97, 10.19, 30.8], [0.61, 12.72, 30.83], [4.77, 4.79, 30.77], [-2.55, 12.92, 29.41], [-0.63, 7.8, 29.35], [-0.47, 10.14, 29.4], [3.69, 12.73, 29.17], [-2.66, 10.68, 29.07], [1.64, 13.8, 29.01], [-0.38, 14.81, 29.04], [3.77, 8.16, 28.88], [-4.69, 13.58, 28.77], [-2.74, 8.42, 28.75], [-1.46, 13.44, 27.56], [-5.77, 8.75, 27.37], [0.44, 8.18, 27.47], [0.63, 12.62, 27.53], [0.29, 10.5, 27.37], [4.62, 4.35, 27.39], [2.5, 10.04, 27.2], [-1.82, 11.28, 27.14], [-3.29, 14.6, 27.14], [2.49, 7.85, 27.18]], "relaxed_positions_A": [[4.31, 12.24, 6.77], [-2.19, 9.18, 9.03], [4.3, 12.24, 11.24], [-2.16, 9.18, 13.46], [-4.33, 6.12, 15.62], [-2.16, 9.18, 17.79], [4.29, 12.22, 19.91], [-2.2, 9.02, 22.22], [3.98, 12.27, 24.14], [-4.35, 12.24, 6.77], [-2.19, 15.3, 9.03], [-4.35, 12.24, 11.24], [-2.16, 15.3, 13.46], [-4.33, 12.24, 15.62], [-2.16, 15.3, 17.79], [-4.36, 12.28, 20.06], [-2.24, 15.39, 22.33], [-4.25, 11.98, 24.42], [8.64, 6.12, 6.77], [2.14, 3.06, 9.03], [8.63, 6.12, 11.24], [2.16, 3.06, 13.46], [0.0, 0.0, 15.62], [2.16, 3.06, 17.79], [-0.03, 0.07, 19.91], [2.24, 3.21, 22.4], [0.09, 0.1, 24.05], [-0.02, 6.12, 6.77], [2.14, 9.18, 9.03], [-0.03, 6.12, 11.24], [2.16, 9.18, 13.46], [0.0, 6.12, 15.62], [2.16, 9.18, 17.79], [0.03, 6.12, 19.99], [2.08, 9.1, 22.27], [-0.0, 5.97, 24.68], [-0.02, 12.24, 6.77], [2.14, 15.3, 9.03], [-0.03, 12.24, 11.24], [-6.49, 9.18, 13.46], [0.0, 12.24, 15.62], [-6.49, 9.18, 17.79], [-0.04, 12.2, 19.91], [2.06, 15.34, 22.06], [-0.09, 12.26, 24.06], [4.31, 6.12, 6.77], [6.47, 9.18, 9.03], [4.3, 6.12, 11.24], [-2.16, 3.06, 13.46], [4.33, 6.12, 15.62], [-2.16, 3.06, 17.79], [4.34, 6.15, 20.03], [-2.13, 3.26, 22.17], [4.66, 6.59, 24.43], [-2.59, 3.73, 44.53], [-0.68, 17.12, 44.34], [-0.43, 0.92, 44.46], [3.43, 3.36, 44.3], [6.03, 7.7, 44.15], [1.7, 4.62, 44.13], [-0.18, 5.77, 44.26], [-4.79, 11.25, 43.95], [4.06, 10.46, 43.98], [5.98, 5.38, 43.92], [-1.41, 4.46, 42.81], [2.75, 5.64, 42.59], [0.41, 17.37, 42.52], [0.74, 3.58, 42.54], [0.34, 1.35, 42.43], [-4.02, 7.42, 42.51], [-6.12, 13.22, 42.29], [6.84, 8.35, 42.24], [-3.46, 5.25, 42.28], [-6.0, 10.93, 42.18], [-2.66, 8.3, 40.87], [1.53, 4.79, 40.75], [-0.73, 5.38, 40.8], [4.16, 8.44, 40.6], [3.84, 10.71, 40.53], [-0.5, 16.82, 40.52], [3.51, 3.78, 40.47], [-0.26, 0.72, 40.29], [6.14, 7.44, 40.3], [-6.99, 10.02, 40.21], [-3.6, 7.44, 38.92], [-6.17, 13.1, 38.84], [0.87, 3.93, 38.82], [-3.53, 5.12, 38.76], [-1.3, 4.78, 38.68], [-5.64, 10.89, 38.67], [-1.73, 2.56, 38.6], [-1.38, 7.1, 38.53], [4.91, 6.59, 38.51], [0.45, 1.72, 38.43], [1.75, 6.84, 37.08], [-4.95, 13.96, 37.0], [-4.75, 7.11, 36.99], [8.03, 6.59, 36.85], [1.67, 4.58, 36.76], [6.0, 7.64, 36.76], [3.97, 8.69, 36.67], [-0.56, 5.11, 36.54], [-0.36, 7.44, 36.52], [1.59, 2.32, 36.44], [-5.76, 10.5, 35.09], [-1.57, 2.57, 35.02], [4.72, 11.24, 35.0], [5.07, 6.6, 34.93], [-4.01, 7.44, 34.85], [0.32, 1.32, 34.85], [-1.78, 7.11, 34.77], [2.47, 5.23, 34.7], [-7.8, 11.37, 34.69], [-1.71, 4.78, 34.61], [1.68, 2.19, 33.26], [5.86, 7.84, 33.18], [-5.07, 11.48, 33.17], [-0.18, 5.38, 33.02], [-0.49, 16.82, 32.94], [3.84, 10.7, 32.94], [7.85, 6.84, 32.85], [-4.57, 6.86, 32.71], [1.81, 4.39, 32.7], [-2.67, 3.91, 32.62], [0.74, 1.34, 31.28], [-1.85, 6.96, 31.21], [5.21, 6.95, 31.18], [-7.84, 11.23, 31.12], [-5.62, 10.9, 31.04], [-1.3, 4.75, 31.03], [2.61, 5.63, 30.96], [-5.69, 13.26, 30.84], [0.6, 3.54, 30.87], [-3.89, 7.83, 30.81], [-2.57, 3.74, 29.41], [-0.62, 16.98, 29.38], [-0.46, 0.97, 29.39], [3.72, 3.56, 29.16], [5.97, 7.61, 29.08], [1.64, 4.61, 29.02], [-0.4, 5.6, 29.05], [-4.92, 11.2, 28.88], [3.94, 10.52, 28.74], [5.92, 5.34, 28.76], [-1.47, 4.26, 27.53], [2.85, 5.65, 27.36], [0.45, 17.3, 27.45], [0.63, 3.42, 27.5], [0.27, 1.3, 27.33], [-4.0, 7.44, 27.35], [-6.17, 13.13, 27.19], [6.78, 8.21, 27.08], [-3.32, 5.4, 27.13], [-6.14, 10.9, 27.1], [-2.59, 12.91, 44.53], [-0.68, 7.94, 44.34], [-0.43, 10.1, 44.46], [3.43, 12.54, 44.3], [-2.62, 10.76, 44.15], [1.7, 13.8, 44.13], [-0.18, 14.95, 44.26], [3.87, 8.19, 43.95], [-4.6, 13.52, 43.98], [-2.68, 8.44, 43.92], [-1.41, 13.64, 42.81], [-5.91, 8.7, 42.59], [0.41, 8.19, 42.52], [0.74, 12.76, 42.54], [0.34, 10.53, 42.43], [4.63, 4.36, 42.51], [2.54, 10.16, 42.29], [-1.82, 11.41, 42.24], [-3.46, 14.43, 42.28], [2.65, 7.87, 42.18], [5.99, 5.24, 40.87], [1.53, 13.98, 40.75], [-0.73, 14.56, 40.8], [-4.5, 11.5, 40.6], [-4.81, 13.77, 40.53], [-0.5, 7.64, 40.52], [3.51, 12.96, 40.47], [-0.26, 9.9, 40.29], [-2.52, 10.5, 40.3], [1.67, 6.96, 40.21], [5.05, 4.38, 38.92], [2.48, 10.04, 38.84], [0.87, 13.11, 38.82], [-3.53, 14.3, 38.76], [-1.3, 13.96, 38.68], [3.02, 7.83, 38.67], [-1.73, 11.74, 38.6], [-1.38, 16.29, 38.53], [-3.75, 9.65, 38.51], [0.45, 10.9, 38.43], [-6.9, 9.9, 37.08], [3.7, 10.9, 37.0], [3.91, 4.05, 36.99], [-0.62, 9.65, 36.85], [1.67, 13.76, 36.76], [-2.66, 10.7, 36.76], [-4.69, 11.75, 36.67], [-0.56, 14.29, 36.54], [-0.36, 16.62, 36.52], [1.59, 11.51, 36.44], [2.89, 7.44, 35.09], [-1.57, 11.75, 35.02], [-3.93, 14.3, 35.0], [-3.59, 9.66, 34.93], [4.64, 4.38, 34.85], [0.32, 10.51, 34.85], [-1.78, 16.29, 34.77], [2.47, 14.41, 34.7], [0.86, 8.31, 34.69], [-1.71, 13.96, 34.61], [1.68, 11.37, 33.26], [-2.8, 10.9, 33.18], [3.59, 8.42, 33.17], [-0.18, 14.56, 33.02], [-0.49, 7.64, 32.94], [-4.82, 13.76, 32.94], [-0.8, 9.9, 32.85], [4.08, 3.8, 32.71], [1.81, 13.57, 32.7], [-2.67, 13.09, 32.62], [0.74, 10.52, 31.27], [-1.85, 16.14, 31.21], [-3.44, 10.01, 31.18], [0.81, 8.17, 31.12], [3.03, 7.85, 31.04], [-1.29, 13.94, 31.04], [-6.04, 8.69, 30.96], [2.97, 10.21, 30.84], [0.6, 12.73, 30.87], [4.76, 4.77, 30.81], [-2.57, 12.93, 29.41], [-0.61, 7.79, 29.38], [-0.44, 10.15, 29.38], [3.71, 12.75, 29.15], [-2.67, 10.68, 29.09], [1.65, 13.81, 29.02], [-0.4, 14.79, 29.05], [3.72, 8.15, 28.88], [-4.71, 13.58, 28.76], [-2.72, 8.41, 28.77], [-1.47, 13.45, 27.54], [-5.79, 8.72, 27.32], [0.45, 8.14, 27.44], [0.64, 12.6, 27.52], [0.27, 10.48, 27.32], [4.63, 4.37, 27.35], [2.51, 10.06, 27.13], [-1.86, 11.27, 27.09], [-3.33, 14.57, 27.08], [2.52, 7.84, 27.09]], "largest_force_eV_per_A": 0.028}, "run_times": ["structure search with the learned potential PET-MAD and D3 (254 atoms): 1,242 s on 16 vCPUs (AMD EPYC).", "r²SCAN+rVV10 potentials and edges of a bulk crystal in our DFT code (1 atoms): 4 s on 16 vCPUs (AMD EPYC).", "HSE06 band edges of a bulk crystal in our DFT code (1 atoms): 6 s on 16 vCPUs (AMD EPYC).", "r²SCAN+rVV10 potentials and edges of a bulk crystal in our DFT code (40 atoms): 15 s on 16 vCPUs (AMD EPYC).", "HSE06 band edges of a bulk crystal in our DFT code (40 atoms): 206 s on 60 vCPUs (AMD EPYC).", "r²SCAN+rVV10 relaxation of a slab in our DFT code, 2 runs (254 atoms): 2,698 to 2,751 s each on 60 vCPUs (Intel Xeon).", "r²SCAN+rVV10 single point of a slab in our DFT code, 2 runs (254 atoms): 686 to 899 s each on 60 vCPUs (Intel Xeon).", "r²SCAN+rVV10 relaxation of a slab in our DFT code (54 atoms): 59 s on 16 vCPUs (Intel Xeon).", "r²SCAN+rVV10 single point of a slab in our DFT code (54 atoms): 43 s on 16 vCPUs (Intel Xeon).", "r²SCAN+rVV10 relaxation of a slab in our DFT code, 2 runs (200 atoms): 2,972 to 2,984 s each on 16 vCPUs (Intel Xeon).", "r²SCAN+rVV10 single point of a slab in our DFT code, 2 runs (200 atoms): 422 to 725 s each on 16 vCPUs (AMD EPYC, Intel Xeon)."]}